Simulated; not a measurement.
{"formula": "Y2Sc3In4", "space_group": "Pnma", "property": "magnetic ground state among collinear orders", "method": {"name": "r²SCAN", "program": "dft", "known_error": "On metals with no moment on V to Ni or in an f shell in our tests, it told rightly whether a magnet has a net moment or is an antiferromagnet in 4 of 7, gave moments to 7 of 18 that have no magnetic order, and made weak magnets' moments several times too large. Its competing phases and elements may have used any of our builds. Put on one zero, their energies agreed within 0.13 meV per atom in nine of ten, but about one magnetic run in fifty ended in another state."}, "structure": {"cell": {"a": 7.663, "b": 15.09, "c": 7.957}, "sites": [["Y", "8d", 0.0019, 0.0938, 0.1798], ["Sc", "4c", 0.3353, 0.25, 0.9959], ["Sc", "8d", 0.1653, 0.1263, 0.6654], ["In", "4c", 0.2061, 0.25, 0.3603], ["In", "4c", 0.4693, 0.25, 0.6193], ["In", "8d", 0.1732, 0.5409, 0.4607]], "relaxed_in": "r²SCAN", "starting_structure": "a guess, made by putting other elements into another crystal's structure, and relaxing or resizing it with learned potentials"}, "values": {"magnetic_order": "none", "kind_of_order_is_decided_in_this_method": true, "net_moment_μB_per_formula_unit": 0.0}, "ground_state": {"method": "r²SCAN", "program": "dft", "energy_above_hull_meV_per_atom": 0}, "notes_on_the_results": {"notes": ["No lower state came from starting with parallel or opposed spins."]}}